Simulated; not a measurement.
{"material": "Fm-3m CsH(100) on I4₁/a CaWO₄(001)", "family": "junctions of semiconductors and insulators", "design": {"substrate": "CaWO4", "film": "CsH", "fit": 1}, "method": "One abrupt interface between two stoichiometric slabs in vacuum, at 0 K, with the film strained to the substrate. Indices are on the axes of each space group's standard setting. Each crystal was relaxed beforehand in r²SCAN+rVV10 in VASP. The learned potential PET-MAD ranked its faces and endings, and with D3 chose the arrangement, and but for magnetic metals and some other magnets set the film's thinning and inner displacements and each slab's far face, which DFT holds as they are. r²SCAN+rVV10 in our DFT code (PAW, 480 eV, dipole correction) relaxed up to 6 Å on each side of the interface, and the same atoms of each slab alone, for up to three pairs of endings. The values are those of the pair with the highest work of separation less the cost of its two cuts, which is the potential's less what the bare slabs gain in DFT. Band edges are those of the unstrained bulk crystals in HSE06, plus any spin–orbit shift from r²SCAN in VASP, lined up by the atoms' potentials in each slab's middle, and followed to the interface along any field there.", "check_against_measurements": {"summary": "The valence offsets were compared with published measurements on 103 pairs, whatever face was measured, and the conduction offsets on 40, many of them derived from measured gaps. They were 0.91 and 0.93 eV off (root mean square). Half of the valence offsets were within 0.38 eV, but 19 missed by over 1 eV, and the worst by 3.9 eV. Sorted afterwards, those with a face that is said to be made neutral by a partly filled plane, or with a warning of a field, did no better than predicting no change, and those with a gap of over 6 eV were about 1.2 eV off. The work and the dipole are unchecked. About a fifth of the library was added after this comparison: most of its magnets, ordered alloys and semimetals, every crystal of over 24 atoms, and those with Pr, Nd or a noble gas.", "properties": {"valence offset": {"bar": "missed, with a mean error in a change of 0.92 eV, against a bar of 0.35 and 1.76 for predicting no change", "least_change_taken_as_resolved": "0.95 eV"}, "conduction offset": {"bar": "missed, with a mean error in a change of 0.70 eV, against a bar of 0.35 and 1.42 for predicting no change", "least_change_taken_as_resolved": "0.95 eV"}}}, "known_limit": "Our DFT code often warns that a k-mesh, which is shifted off Γ, lacks the crystal's symmetry. For 107 bulk crystals with that warning, the HSE06 gaps were within 0.1 eV of VASP's. Its effect on the slabs is untested.", "warnings": ["Nothing tests how far the two crystals would react in time, or whether this interface could be grown. Other faces, endings or oxygen contents can give very different values."], "caution": "Some of these results are doubtful; see the notes after them.", "substrate": {"formula": "CaWO4", "space_group": "I4_1/a", "lattice_lengths_A": [5.222, 5.222, 11.258], "face": "(001)", "cells_in_the_ending": 1, "outer_planes_before_relaxing": "O₂, CaW at 1.0 Å, O₂ at 2.0 Å, O₂ at 2.8 Å", "on_the_relaxed_bare_face": "each element's outermost atom lies at a depth of 0.0 Å for O, 1.0 Å for W and 1.0 Å for Ca", "hse06_gap_eV": 5.58, "r2scan_rvv10_gap_without_spin_orbit_coupling_eV": 4.54, "spin_orbit_coupling_included": true, "bare_ionisation_energy_eV": 8.59, "bare_electron_affinity_eV": 3.01}, "film": {"formula": "CsH", "space_group": "Fm-3m", "lattice_lengths_A": [6.315, 6.315, 6.315], "face": "(100)", "cells_in_the_ending": 1, "outer_planes_before_relaxing": "CsH, CsH at 3.2 Å", "on_the_relaxed_bare_face": "each element's outermost atom lies at a depth of 0.0 Å for Cs and 0.1 Å for H", "note": "The lattice lengths are the unstrained crystal's, and the bare levels the strained film's.", "hse06_gap_eV": 3.22, "r2scan_rvv10_gap_without_spin_orbit_coupling_eV": 2.56, "spin_orbit_coupling_included": true, "bare_ionisation_energy_eV": 3.86, "bare_electron_affinity_eV": 0.64}, "fit": "5 cells of CsH(100) on 4 of CaWO₄(001), with [031] along [100], in 109.1 Å² and 228 atoms; the film is strained by +4.6% and +4.6% in the plane and −0.6% along its normal", "values": {"valence_offset_eV": 3.57, "conduction_offset_eV": 1.21, "work_of_separation_J_per_m2": 0.28, "shortest_distance_across_A": 2.2, "interface_dipole_eV": -1.15, "alignment": "staggered (type II), with the lower conduction edge in CaWO₄ and the higher valence edge in CsH"}, "standard_errors": {}, "definitions": {"valence_offset_eV": "The film's valence edge less the substrate's.", "conduction_offset_eV": "The film's conduction edge less the substrate's.", "work_of_separation_J_per_m2": "The energy to part the interface into two relaxed slabs, with the film still strained.", "shortest_distance_across_A": "The shortest distance between an atom of the substrate and one of the film.", "interface_dipole_eV": "How far joining raises the film's levels against the substrate's, from where a common vacuum level puts them."}, "search": ["the learned potential PET-MAD, with D3's dispersion, relaxed 32 placings, and has a work of separation of 0.37 J/m² for this one", "CaWO₄ ends, before relaxing and in one cell of its face, in O₂, CaW at 1.0 Å, O₂ at 2.0 Å, O₂ at 2.8 Å", "CsH ends, before relaxing and in one cell of its face, in CsH, CsH at 3.2 Å"], "other_endings": [], "bonding": "shortest distance across 2.20 Å (H–Ca, the film's atom first); contacts within 1.17 times their covalent radii and 0.7 Å of both atoms' shortest: H–Ca 0.9 per nm² at 2.20 Å, Cs–O 7.3 per nm² at 3.10–3.44 Å", "structure": {"cell_A": [[10.443, 0.0, 0.0], [0.0, 10.443, 0.0], [0.0, 0.0, 51.2]], "symbols": "O O Ca W O O O O Ca W O O O O Ca W O O O O Ca W O O O O Ca W O O O O Ca W O O O O Ca W O O O O Ca W O O O O Ca W O O O O Ca W O O O O Ca W O O O O Ca W O O O O Ca W O O O O Ca W O O O O Ca W O O O O Ca W O O O O Ca W O O O O Ca W O O O O Ca W O O O O Ca W O O O O Ca W O O O O Ca W O O O O Ca W O O O O Ca W O O O O Ca W O O O O Ca W O O O O Ca W O O O O Ca W O O Cs H Cs H Cs H Cs H Cs H Cs H Cs H Cs H Cs H Cs H Cs H Cs H Cs H Cs H Cs H Cs H Cs H Cs H Cs H Cs H Cs H Cs H Cs H Cs H Cs H Cs H Cs H Cs H Cs H Cs H", "substrate_atoms": 168, "positions_from_the_learned_potential_A": [[0.89, 4.07, 6.76], [4.33, 1.17, 6.76], [2.61, 2.61, 7.77], [10.44, 0.0, 7.74], [3.93, 4.31, 8.64], [1.29, 0.91, 8.65], [1.25, 3.47, 9.56], [3.97, 1.75, 9.56], [2.61, 0.0, 10.5], [10.44, 2.61, 10.51], [4.4, 3.86, 11.49], [0.82, 1.36, 11.49], [3.43, 1.35, 12.37], [1.79, 3.87, 12.37], [0.0, 0.0, 13.35], [2.61, 2.61, 13.35], [1.35, 1.79, 14.33], [3.87, 3.43, 14.33], [3.87, 0.82, 15.19], [1.35, 4.4, 15.19], [0.0, 2.61, 16.16], [2.61, 0.0, 16.16], [1.79, 1.26, 17.14], [3.43, 3.96, 17.14], [0.82, 3.96, 18.0], [4.4, 1.26, 18.0], [2.61, 2.61, 18.98], [0.0, 0.0, 18.98], [3.96, 4.4, 19.96], [1.26, 0.82, 19.96], [1.27, 3.43, 20.86], [3.95, 1.8, 20.88], [2.61, 0.0, 21.8], [10.44, 2.61, 21.8], [4.39, 3.86, 22.81], [0.84, 1.36, 22.77], [3.48, 1.3, 23.75], [1.75, 3.9, 23.76], [10.44, 0.0, 24.49], [2.61, 2.6, 24.66], [1.42, 1.72, 25.63], [3.81, 3.45, 25.65], [0.89, 9.29, 6.76], [4.33, 6.39, 6.76], [2.61, 7.83, 7.77], [10.44, 5.23, 7.74], [3.93, 9.54, 8.64], [1.29, 6.13, 8.65], [1.25, 8.69, 9.56], [3.97, 6.97, 9.56], [2.61, 5.22, 10.5], [10.44, 7.83, 10.51], [4.4, 9.08, 11.49], [0.82, 6.58, 11.49], [3.43, 6.57, 12.37], [1.79, 9.09, 12.37], [0.0, 5.22, 13.35], [2.61, 7.83, 13.35], [1.35, 7.01, 14.33], [3.87, 8.65, 14.33], [3.87, 6.04, 15.19], [1.35, 9.63, 15.19], [0.0, 7.83, 16.16], [2.61, 5.22, 16.16], [1.79, 6.48, 17.14], [3.43, 9.18, 17.14], [0.82, 9.18, 18.0], [4.4, 6.48, 18.0], [2.61, 7.83, 18.98], [0.0, 5.22, 18.98], [3.96, 9.63, 19.96], [1.26, 6.04, 19.96], [1.26, 8.65, 20.86], [3.97, 7.01, 20.86], [2.63, 5.21, 21.79], [0.0, 7.83, 21.81], [4.36, 9.07, 22.79], [0.87, 6.59, 22.78], [3.51, 6.5, 23.68], [1.72, 9.13, 23.72], [0.01, 5.21, 24.5], [2.61, 7.79, 24.57], [1.46, 6.91, 25.59], [3.79, 8.6, 25.6], [6.11, 4.07, 6.76], [9.55, 1.17, 6.76], [7.83, 2.61, 7.77], [5.22, 0.0, 7.74], [9.15, 4.31, 8.64], [6.51, 0.91, 8.65], [6.47, 3.47, 9.56], [9.19, 1.75, 9.56], [7.83, 0.0, 10.5], [5.22, 2.61, 10.51], [9.63, 3.86, 11.49], [6.04, 1.36, 11.49], [8.65, 1.35, 12.37], [7.01, 3.87, 12.37], [5.22, 0.0, 13.35], [7.83, 2.61, 13.35], [6.57, 1.79, 14.33], [9.09, 3.43, 14.33], [9.09, 0.82, 15.19], [6.57, 4.4, 15.19], [5.22, 2.61, 16.16], [7.83, 0.0, 16.16], [7.01, 1.26, 17.14], [8.65, 3.96, 17.14], [6.04, 3.96, 18.0], [9.63, 1.26, 18.0], [7.83, 2.61, 18.98], [5.22, 0.0, 18.98], [9.18, 4.4, 19.96], [6.48, 0.82, 19.96], [6.49, 3.42, 20.88], [9.17, 1.79, 20.86], [7.82, 0.01, 21.79], [5.22, 2.61, 21.82], [9.61, 3.86, 22.77], [6.05, 1.36, 22.8], [8.69, 1.32, 23.74], [6.96, 3.92, 23.76], [5.2, 10.42, 24.55], [7.82, 2.61, 24.65], [6.62, 1.76, 25.63], [9.01, 3.48, 25.63], [6.11, 9.29, 6.76], [9.55, 6.39, 6.76], [7.83, 7.83, 7.77], [5.22, 5.23, 7.74], [9.15, 9.54, 8.64], [6.51, 6.13, 8.65], [6.47, 8.69, 9.56], [9.19, 6.97, 9.56], [7.83, 5.22, 10.5], [5.22, 7.83, 10.51], [9.63, 9.08, 11.49], [6.04, 6.58, 11.49], [8.65, 6.57, 12.37], [7.01, 9.09, 12.37], [5.22, 5.22, 13.35], [7.83, 7.83, 13.35], [6.57, 7.01, 14.33], [9.09, 8.65, 14.33], [9.09, 6.04, 15.19], [6.57, 9.63, 15.19], [5.22, 7.83, 16.16], [7.83, 5.22, 16.16], [7.01, 6.48, 17.14], [8.65, 9.18, 17.14], [6.04, 9.18, 18.0], [9.63, 6.48, 18.0], [7.83, 7.83, 18.98], [5.22, 5.22, 18.98], [9.18, 9.63, 19.96], [6.48, 6.04, 19.96], [6.48, 8.65, 20.86], [9.19, 7.01, 20.86], [7.83, 5.22, 21.8], [5.22, 7.83, 21.82], [9.58, 9.07, 22.78], [6.09, 6.59, 22.79], [8.73, 6.54, 23.71], [6.94, 9.16, 23.68], [5.24, 5.24, 24.56], [7.86, 7.88, 24.56], [6.69, 7.06, 25.6], [9.0, 8.77, 25.58], [6.18, 5.62, 44.44], [9.31, 4.57, 44.38], [7.23, 8.77, 41.3], [6.17, 5.62, 41.32], [6.18, 5.62, 38.15], [7.22, 8.76, 38.15], [7.22, 8.76, 35.01], [6.18, 5.62, 35.01], [6.16, 5.63, 31.67], [7.19, 8.73, 31.92], [7.29, 8.68, 28.4], [6.03, 5.52, 28.62], [8.26, 1.44, 44.44], [0.95, 0.39, 44.38], [9.32, 4.59, 41.3], [8.26, 1.44, 41.32], [8.26, 1.45, 38.15], [9.31, 4.58, 38.15], [9.31, 4.58, 35.01], [8.26, 1.45, 35.01], [8.24, 1.42, 31.77], [9.26, 4.55, 31.94], [9.24, 4.48, 28.61], [8.36, 1.37, 28.84], [2.0, 3.53, 44.44], [5.13, 2.48, 44.38], [3.05, 6.68, 41.3], [1.99, 3.53, 41.32], [2.0, 3.54, 38.15], [3.04, 6.67, 38.15], [3.04, 6.67, 35.01], [2.0, 3.54, 35.01], [2.01, 3.57, 31.77], [3.05, 6.7, 31.92], [2.94, 6.7, 28.41], [1.89, 3.58, 28.84], [4.09, 9.8, 44.44], [7.22, 8.75, 44.38], [5.14, 2.5, 41.3], [4.08, 9.8, 41.32], [4.09, 9.8, 38.15], [5.13, 2.49, 38.15], [5.13, 2.49, 35.01], [4.09, 9.8, 35.01], [4.12, 9.82, 31.68], [5.12, 2.5, 31.93], [5.13, 2.51, 28.4], [4.14, 9.91, 28.63], [10.35, 7.71, 44.44], [3.04, 6.66, 44.38], [0.97, 0.41, 41.3], [10.34, 7.71, 41.32], [10.35, 7.71, 38.15], [0.95, 0.4, 38.15], [0.95, 0.4, 35.01], [10.35, 7.71, 35.01], [10.35, 7.72, 31.81], [0.97, 0.42, 31.91], [1.02, 0.48, 28.58], [10.26, 7.57, 28.96]], "relaxed_positions_A": [[0.89, 4.07, 6.76], [4.33, 1.17, 6.76], [2.61, 2.61, 7.77], [10.44, 0.0, 7.74], [3.93, 4.31, 8.64], [1.29, 0.91, 8.65], [1.25, 3.47, 9.56], [3.97, 1.75, 9.56], [2.61, 0.0, 10.5], [10.44, 2.61, 10.51], [4.4, 3.86, 11.49], [0.82, 1.36, 11.49], [3.43, 1.35, 12.37], [1.79, 3.87, 12.37], [0.0, 0.0, 13.35], [2.61, 2.61, 13.35], [1.35, 1.79, 14.33], [3.87, 3.43, 14.33], [3.87, 0.82, 15.19], [1.35, 4.4, 15.19], [0.0, 2.61, 16.16], [2.61, 0.0, 16.16], [1.79, 1.26, 17.14], [3.43, 3.96, 17.14], [0.82, 3.96, 18.0], [4.4, 1.26, 18.0], [2.61, 2.61, 18.98], [0.0, 0.0, 18.98], [3.96, 4.4, 19.96], [1.26, 0.82, 19.96], [1.25, 3.44, 20.82], [3.97, 1.79, 20.83], [2.61, -0.01, 21.79], [10.44, 2.63, 21.8], [4.35, 3.83, 22.8], [0.87, 1.38, 22.75], [3.48, 1.24, 23.64], [1.69, 3.86, 23.68], [10.44, 0.03, 24.48], [2.56, 2.52, 24.55], [1.4, 1.62, 25.55], [3.72, 3.3, 25.59], [0.89, 9.29, 6.76], [4.33, 6.39, 6.76], [2.61, 7.83, 7.77], [10.44, 5.23, 7.74], [3.93, 9.54, 8.64], [1.29, 6.13, 8.65], [1.25, 8.69, 9.56], [3.97, 6.97, 9.56], [2.61, 5.22, 10.5], [10.44, 7.83, 10.51], [4.4, 9.08, 11.49], [0.82, 6.58, 11.49], [3.43, 6.57, 12.37], [1.79, 9.09, 12.37], [0.0, 5.22, 13.35], [2.61, 7.83, 13.35], [1.35, 7.01, 14.33], [3.87, 8.65, 14.33], [3.87, 6.04, 15.19], [1.35, 9.63, 15.19], [0.0, 7.83, 16.16], [2.61, 5.22, 16.16], [1.79, 6.48, 17.14], [3.43, 9.18, 17.14], [0.82, 9.18, 18.0], [4.4, 6.48, 18.0], [2.61, 7.83, 18.98], [0.0, 5.22, 18.98], [3.96, 9.63, 19.96], [1.26, 6.04, 19.96], [1.22, 8.65, 20.82], [3.99, 6.99, 20.83], [2.64, 5.19, 21.82], [0.01, 7.83, 21.83], [4.33, 9.05, 22.78], [0.9, 6.57, 22.77], [3.54, 6.49, 23.63], [1.64, 9.07, 23.58], [-0.0, 5.2, 24.52], [2.56, 7.77, 24.47], [1.45, 6.87, 25.51], [3.68, 8.63, 25.51], [6.11, 4.07, 6.76], [9.55, 1.17, 6.76], [7.83, 2.61, 7.77], [5.22, 0.0, 7.74], [9.15, 4.31, 8.64], [6.51, 0.91, 8.65], [6.47, 3.47, 9.56], [9.19, 1.75, 9.56], [7.83, 0.0, 10.5], [5.22, 2.61, 10.51], [9.63, 3.86, 11.49], [6.04, 1.36, 11.49], [8.65, 1.35, 12.37], [7.01, 3.87, 12.37], [5.22, 0.0, 13.35], [7.83, 2.61, 13.35], [6.57, 1.79, 14.33], [9.09, 3.43, 14.33], [9.09, 0.82, 15.19], [6.57, 4.4, 15.19], [5.22, 2.61, 16.16], [7.83, 0.0, 16.16], [7.01, 1.26, 17.14], [8.65, 3.96, 17.14], [6.04, 3.96, 18.0], [9.63, 1.26, 18.0], [7.83, 2.61, 18.98], [5.22, 0.0, 18.98], [9.18, 4.4, 19.96], [6.48, 0.82, 19.96], [6.47, 3.44, 20.85], [9.2, 1.8, 20.82], [7.81, 0.03, 21.78], [5.21, 2.61, 21.82], [9.58, 3.89, 22.75], [6.06, 1.37, 22.79], [8.72, 1.37, 23.64], [6.93, 3.9, 23.7], [5.18, 10.4, 24.56], [7.81, 2.6, 24.6], [6.65, 1.7, 25.58], [8.98, 3.48, 25.59], [6.11, 9.29, 6.76], [9.55, 6.39, 6.76], [7.83, 7.83, 7.77], [5.22, 5.23, 7.74], [9.15, 9.54, 8.64], [6.51, 6.13, 8.65], [6.47, 8.69, 9.56], [9.19, 6.97, 9.56], [7.83, 5.22, 10.5], [5.22, 7.83, 10.51], [9.63, 9.08, 11.49], [6.04, 6.58, 11.49], [8.65, 6.57, 12.37], [7.01, 9.09, 12.37], [5.22, 5.22, 13.35], [7.83, 7.83, 13.35], [6.57, 7.01, 14.33], [9.09, 8.65, 14.33], [9.09, 6.04, 15.19], [6.57, 9.63, 15.19], [5.22, 7.83, 16.16], [7.83, 5.22, 16.16], [7.01, 6.48, 17.14], [8.65, 9.18, 17.14], [6.04, 9.18, 18.0], [9.63, 6.48, 18.0], [7.83, 7.83, 18.98], [5.22, 5.22, 18.98], [9.18, 9.63, 19.96], [6.48, 6.04, 19.96], [6.45, 8.66, 20.82], [9.22, 7.0, 20.84], [7.82, 5.23, 21.83], [5.23, 7.82, 21.82], [9.52, 9.07, 22.76], [6.12, 6.61, 22.8], [8.78, 6.58, 23.68], [6.92, 9.21, 23.57], [5.27, 5.24, 24.75], [7.91, 7.98, 24.48], [6.76, 7.26, 25.57], [9.02, 8.91, 25.51], [6.18, 5.63, 44.17], [9.31, 4.58, 44.1], [7.24, 8.78, 41.03], [6.17, 5.63, 41.05], [6.18, 5.64, 37.88], [7.22, 8.77, 37.88], [7.22, 8.77, 34.74], [6.18, 5.64, 34.74], [6.15, 5.64, 31.71], [7.2, 8.67, 31.56], [7.43, 8.88, 28.32], [5.58, 5.14, 26.93], [8.27, 1.46, 44.17], [0.96, 0.41, 44.1], [9.33, 4.6, 41.03], [8.26, 1.45, 41.05], [8.27, 1.46, 37.88], [9.31, 4.59, 37.88], [9.31, 4.59, 34.74], [8.27, 1.46, 34.74], [8.26, 1.39, 31.64], [9.19, 4.56, 31.63], [9.3, 4.39, 28.54], [8.47, 1.35, 28.62], [2.0, 3.54, 44.17], [5.13, 2.49, 44.1], [3.06, 6.69, 41.03], [1.99, 3.54, 41.05], [2.0, 3.55, 37.88], [3.05, 6.68, 37.88], [3.05, 6.68, 34.74], [2.0, 3.55, 34.74], [2.0, 3.59, 31.63], [3.12, 6.71, 31.56], [2.89, 6.79, 28.31], [1.83, 3.66, 28.61], [4.09, 9.81, 44.17], [7.22, 8.76, 44.1], [5.15, 2.51, 41.03], [4.08, 9.81, 41.05], [4.09, 9.81, 37.88], [5.14, 2.5, 37.88], [5.14, 2.5, 34.74], [4.09, 9.81, 34.74], [4.14, 9.86, 31.54], [5.15, 2.59, 31.57], [5.1, 2.52, 28.3], [4.26, 9.98, 28.38], [10.36, 7.72, 44.17], [3.04, 6.67, 44.1], [0.97, 0.42, 41.03], [10.35, 7.72, 41.05], [10.36, 7.72, 37.88], [0.96, 0.41, 37.88], [0.96, 0.41, 34.74], [10.36, 7.72, 34.74], [10.38, 7.72, 31.63], [1.01, 0.43, 31.61], [1.09, 0.53, 28.51], [10.28, 7.57, 28.65]], "largest_force_eV_per_A": 0.07}, "notes_on_the_results": {"warnings": ["The joined cell has rearranged, moving an atom of H in CsH by 1.7 Å, and another search could end elsewhere.", "The crystals have begun to react or mix, and the values include that. These atoms have lost at least half of their shortest bonds to their own crystal, and are bonded to the other: 1 H of CsH (from Cs to Ca)."]}, "run_times": ["structure search with the learned potential PET-MAD and D3 (228 atoms): 742 s on 16 vCPUs (AMD EPYC).", "r²SCAN+rVV10 potentials and edges of a bulk crystal in our DFT code, 2 runs (2 to 12 atoms): 3 to 8 s each on 16 vCPUs (AMD EPYC, Intel Xeon).", "HSE06 band edges of a bulk crystal in our DFT code, 2 runs (2 to 12 atoms): 4 to 14 s each on 16 vCPUs (AMD EPYC).", "r²SCAN+rVV10 relaxation of a slab in our DFT code, 3 runs (60 to 228 atoms): 37 to 1,114 s each on 16 vCPUs (AMD EPYC, Intel Xeon).", "r²SCAN+rVV10 single point of a slab in our DFT code, 3 runs (60 to 228 atoms): 23 to 367 s each on 16 vCPUs (AMD EPYC, Intel Xeon)."]}